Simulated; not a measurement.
{"formula": "Sr5Ga2N4", "space_group": "Cmce", "property": "phonon spectrum", "method": {"name": "harmonic phonons by finite displacements in r²SCAN", "program": "The DFT code for the forces and phonopy 4.13 for the interpolation, with our own scripts for the force constants and sums", "known_error": "In our tests on crystals that r²SCAN makes magnetic metals, the highest optical frequency at Γ, without any longitudinal shift, was typically 4% from the measured one and at worst 19% (12 crystals), but it gave a stable ferromagnet (hcp Co) a large imaginary mode in two programs."}, "notes": ["The force constants are from frozen waves at 6 distinct wavevectors, on a superlattice that is at least 10 Å across. The softest waves were calculated again with more k-points.", "The electrons are smeared by 0.15 eV, which weakens any anomaly that comes from the Fermi surface.", "The sums over the modes are given whether or not the crystal survives to each temperature, and leave out anharmonicity, thermal expansion, the electrons' part and the spins' part.", "The k-points can move a metal's low modes far: in our tests a denser mesh raised one by half in one metal, and made a large imaginary one real in another.", "The spectrum is that of this magnetic state, and weak moments that the real metal lacks could hide an instability.", "An instability that the Fermi surface causes between the calculated wavevectors could be missed, as could a weak one to a uniform strain.", "The Debye temperature is that of a Debye spectrum with the same mean frequency, and can lie far from the usual one, which rests on the sound waves.", "The dispersion's lines are in the reciprocal axes of the conventional cell, and run from Γ up to the wave that doubles the primitive cell. A point with * is interpolated, which is least sure for the lowest branches, and can make a real mode imaginary.", "Wavevectors q are in the reciprocal axes of the conventional cell. After ≡ comes the shortest equivalent one.", "The remaining notes are on the crystal's structure and ground state.", "r²SCAN can give a metal moments that are too large, or that the real one lacks, and can choose the wrong order."], "caution": "The crystal's structure or ground state is in some doubt; see the notes after the results.", "values": {"has_imaginary_modes": false, "highest_frequency_cm-1": 532, "optical_frequencies_at_gamma_cm-1": [37, 51, 64, 66, 70, 70, 80, 81, 85, 95, 99, 108, 109, 111, 119, 123, 126, 127, 132, 135, 135, 138, 138, 142, 146, 148, 158, 163, 164, 169, 170, 172, 174, 176, 178, 179, 189, 210, 220, 261, 267, 274, 274, 274, 285, 288, 293, 314, 323, 331, 345, 367, 389, 413, 427, 453, 456, 460, 462, 489, 501, 526, 531], "frequencies_at_zone_boundary_cm-1": {"q = (0, 0, 1/2)": [25, 25, 31, 31, 46, 46, 66, 66, 79, 79, 84, 84, 95, 95, 110, 110, 114, 114, 124, 124, 128, 128, 136, 136, 139, 139, 144, 144, 153, 153, 161, 161, 172, 172, 172, 172, 174, 174, 186, 186, 216, 216, 263, 263, 273, 273, 280, 280, 291, 291, 319, 319, 337, 337, 372, 372, 421, 421, 455, 455, 459, 459, 494, 494, 528, 528], "q = (1/2, 1/2, 1/2)": [56, 56, 60, 60, 70, 70, 81, 81, 86, 86, 93, 93, 96, 96, 101, 101, 110, 110, 111, 111, 124, 124, 135, 135, 136, 136, 145, 145, 151, 151, 160, 160, 169, 169, 171, 171, 187, 187, 191, 191, 219, 219, 304, 304, 314, 314, 326, 326, 328, 328, 337, 337, 356, 356, 384, 384, 437, 437, 458, 458, 483, 483, 495, 495, 508, 508], "q = (1/2, 1/2, 0)": [57, 57, 60, 60, 70, 70, 82, 82, 86, 86, 93, 93, 95, 95, 101, 101, 109, 109, 112, 112, 125, 125, 133, 133, 136, 136, 144, 144, 152, 152, 162, 162, 165, 165, 172, 172, 187, 187, 192, 192, 219, 219, 304, 304, 313, 313, 326, 326, 332, 332, 336, 336, 355, 355, 383, 383, 438, 438, 458, 458, 483, 483, 495, 495, 508, 508], "q = (1, 0, 0) ≡ (0, 1, 0)": [61, 63, 67, 70, 73, 75, 75, 79, 85, 87, 87, 88, 91, 98, 103, 105, 106, 108, 110, 112, 116, 121, 125, 130, 130, 137, 139, 140, 148, 157, 159, 164, 171, 171, 172, 174, 175, 182, 183, 184, 211, 217, 264, 264, 266, 266, 281, 290, 290, 298, 320, 327, 334, 347, 363, 376, 411, 422, 468, 472, 477, 486, 495, 507, 522, 528], "q = (1, 0, 1/2) ≡ (0, 1, 1/2)": [65, 65, 67, 67, 73, 73, 75, 75, 85, 85, 88, 88, 96, 96, 101, 101, 108, 108, 112, 112, 121, 121, 127, 127, 131, 131, 139, 139, 158, 158, 161, 161, 165, 165, 173, 173, 180, 180, 184, 184, 214, 214, 264, 264, 266, 266, 284, 284, 296, 296, 323, 323, 342, 342, 368, 368, 419, 419, 469, 469, 481, 481, 501, 501, 525, 525]}, "dispersion_cm-1": {"(ζ, 0, 0)": {"ζ = 0": [0, 0, 0, 37, 51, 64, 66, 70, 71, 80, 81, 85, 95, 99, 108, 109, 111, 119, 123, 126, 127, 132, 135, 135, 138, 138, 142, 146, 148, 158, 163, 164, 169, 170, 172, 174, 176, 178, 179, 189, 210, 220, 261, 267, 274, 274, 274, 285, 288, 293, 314, 323, 331, 345, 367, 389, 413, 427, 453, 456, 460, 462, 489, 501, 526, 531], "ζ = 1/2*": [57, 59, 61, 67, 70, 70, 70, 73, 85, 92, 92, 93, 94, 95, 97, 97, 112, 113, 114, 120, 121, 122, 127, 136, 140, 141, 144, 146, 146, 156, 160, 164, 167, 170, 172, 174, 179, 184, 191, 194, 219, 220, 305, 308, 309, 318, 325, 326, 329, 330, 337, 339, 341, 368, 382, 383, 433, 442, 455, 459, 479, 488, 494, 495, 507, 512], "ζ = 1": [61, 63, 67, 70, 73, 75, 75, 79, 85, 87, 87, 88, 91, 98, 103, 105, 106, 108, 110, 112, 116, 121, 125, 130, 130, 137, 139, 140, 148, 157, 159, 164, 171, 171, 172, 174, 175, 182, 183, 184, 211, 217, 264, 264, 266, 266, 281, 290, 290, 298, 320, 327, 334, 347, 363, 376, 411, 422, 468, 472, 477, 486, 495, 507, 522, 528]}, "(0, ζ, 0)": {"ζ = 0": [0, 0, 0, 37, 51, 64, 66, 70, 71, 80, 81, 85, 95, 99, 108, 109, 111, 119, 123, 126, 127, 132, 135, 135, 138, 138, 142, 146, 148, 158, 163, 164, 169, 170, 172, 174, 176, 178, 179, 189, 210, 220, 261, 267, 274, 274, 274, 285, 288, 293, 314, 323, 331, 345, 367, 389, 413, 427, 453, 456, 460, 462, 489, 501, 526, 531], "ζ = 1/2*": [38, 40, 51, 56, 68, 70, 71, 73, 82, 84, 85, 88, 89, 100, 102, 108, 108, 109, 116, 117, 123, 128, 130, 131, 137, 138, 140, 145, 146, 156, 162, 168, 168, 171, 174, 175, 179, 180, 181, 182, 211, 219, 261, 265, 269, 270, 279, 288, 289, 296, 318, 325, 338, 338, 365, 384, 413, 427, 455, 460, 473, 484, 486, 500, 524, 532], "ζ = 1": [61, 63, 67, 70, 73, 75, 75, 79, 85, 87, 87, 88, 91, 98, 103, 105, 106, 108, 110, 112, 116, 121, 125, 130, 130, 137, 139, 140, 148, 157, 159, 164, 171, 171, 172, 174, 175, 182, 183, 184, 211, 217, 264, 264, 266, 266, 281, 290, 290, 298, 320, 327, 334, 347, 363, 376, 411, 422, 468, 472, 477, 486, 495, 507, 522, 528]}, "(0, 0, ζ)": {"ζ = 0": [0, 0, 0, 37, 51, 64, 66, 70, 71, 80, 81, 85, 95, 99, 108, 109, 111, 119, 123, 126, 127, 132, 135, 135, 138, 138, 142, 146, 148, 158, 163, 164, 169, 170, 172, 174, 176, 178, 179, 189, 210, 220, 261, 267, 274, 274, 274, 285, 288, 293, 314, 323, 331, 345, 367, 389, 413, 427, 453, 456, 460, 462, 489, 501, 526, 531], "ζ = 1/4*": [13, 16, 24, 33, 44, 62, 64, 69, 71, 82, 82, 85, 95, 96, 109, 110, 112, 117, 123, 126, 126, 131, 135, 137, 137, 139, 142, 147, 149, 158, 159, 166, 168, 171, 173, 173, 174, 175, 182, 188, 212, 219, 261, 266, 273, 274, 277, 283, 289, 292, 316, 322, 332, 343, 368, 382, 416, 425, 454, 456, 460, 460, 490, 499, 527, 530], "ζ = 1/2": [25, 25, 31, 31, 46, 46, 66, 66, 79, 79, 84, 84, 95, 95, 110, 110, 114, 114, 124, 124, 128, 128, 136, 136, 139, 139, 144, 144, 153, 153, 161, 161, 172, 172, 172, 172, 174, 174, 186, 186, 216, 216, 263, 263, 273, 273, 280, 280, 291, 291, 319, 319, 337, 337, 372, 372, 421, 421, 455, 455, 459, 459, 494, 494, 528, 528]}}, "density_of_states": {"bin_width_cm-1": 40, "percent_of_modes": [1, 12, 18, 16, 14, 3, 2, 9, 7, 3, 3, 5, 6, 1]}, "mean_frequency_cm-1": 220, "mean_frequency_by_element_cm-1": {"Sr": 126, "Ga": 157, "N": 369}, "debye_temperature_of_the_mean_frequency_K": 422, "widest_gap_cm-1": 41, "branch_groups": [{"branches": 40, "range_cm-1": [0, 195], "kinetic_energy_percent": {"Sr": 71, "Ga": 25}}, {"branches": 2, "range_cm-1": [210, 220], "kinetic_energy_percent": {"Sr": 62, "Ga": 34}}, {"branches": 14, "range_cm-1": [261, 389], "kinetic_energy_percent": {"N": 95}}, {"branches": 2, "range_cm-1": [411, 443], "kinetic_energy_percent": {"N": 95}}, {"branches": 8, "range_cm-1": [451, 532], "kinetic_energy_percent": {"N": 91}}], "zero_point_energy_meV_per_atom": 40.9, "vibrational_free_energy_meV_per_atom": {"50 K": 40, "100 K": 37, "200 K": 20, "298 K": -7, "600 K": -130, "1000 K": -351}, "vibrational_entropy_J_per_K_mol_atoms": {"50 K": 3.3, "100 K": 10.3, "200 K": 21.8, "298 K": 30.2, "600 K": 46.6, "1000 K": 59.1}, "isochoric_heat_capacity_J_per_K_mol_atoms": {"50 K": 6.6, "100 K": 13.4, "200 K": 19.7, "298 K": 22.2, "600 K": 24.2, "1000 K": 24.7}, "isochoric_specific_heat_at_298_K_J_per_g_K": 0.385, "mean_on_site_force_constant_N_per_m": {"Sr": 95, "Ga": 143, "N": 121}, "rms_displacement_along_one_axis_at_298_K_Å": {"Sr": 0.096, "Ga": 0.101, "N": 0.093}, "rms_displacement_along_one_axis_at_0_K_Å": {"Sr": 0.043, "Ga": 0.046, "N": 0.061}, "rms_displacement_by_axis_at_298_K_Å": {"Sr": {"a": 0.097, "b": 0.094, "c": 0.098}, "Ga": {"a": 0.128, "b": 0.08, "c": 0.087}, "N": {"a": 0.1, "b": 0.086, "c": 0.092}}}, "structure": {"cell": {"a": 5.242, "b": 11.607, "c": 15.233}, "sites": [["Sr", "4a", 0, 0, 0], ["Sr", "8f", 0, 0.1091, 0.3263], ["Sr", "8f", 0, 0.2271, 0.5838], ["Ga", "8f", 0, 0.0943, 0.8131], ["N", "8f", 0, 0.0712, 0.1588], ["N", "8f", 0, 0.1942, 0.9158]], "relaxed_in": "r²SCAN", "starting_structure": "a guess, made by putting other elements into another crystal's structure, and relaxing or resizing it with learned potentials"}, "ground_state": {"method": "r²SCAN", "program": "dft", "energy_above_hull_meV_per_atom": 29, "magnetic_order": "ferromagnetic", "kind_of_order_is_decided_in_this_method": false}, "notes_on_the_results": {"notes": ["The zone's boundary is listed only where a wave doubles the cell. The softest mode there has 62% of its kinetic energy on Sr and 30% on Ga, and moves the atoms mostly along a. Ga moves furthest.", "The forces are those of its calculated ferromagnetic order at 0 K.", "The remaining notes are on the crystal's structure and ground state.", "The magnetic order is undecided, since a rougher run with opposed spins, which are slight within the atomic spheres, ended near or below parallel spins and wasn't followed up."]}, "run_times": {"this_property": ["r²SCAN single point, 106 runs (spin-polarised): from 27 s (22 atoms, 96 k-points) to 5.0 min (44 atoms, 120 k-points) on 16 vCPUs, summing to 3.8 h.", "phonopy, phonon spectrum and thermal properties from given force constants (22 atoms): 2 s on 4 vCPUs (Intel Xeon).", "phonopy, phonon density of states from given force constants (22 atoms): 1 s on 4 vCPUs (Intel Xeon).", "phonopy, phonon dispersion from given force constants (22 atoms): 2 s on 4 vCPUs (Intel Xeon).", "Together these used 60 vCPU-hours."]}}